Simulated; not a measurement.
{"formula": "NbMn3B2", "space_group": "P6/mmm", "property": "magnetic ground state among collinear orders", "method": {"name": "r²SCAN", "program": "dft", "known_error": "On metals of V to Ni other than oxides and halides in our tests, it told rightly whether a magnet has a net moment or is an antiferromagnet in 82 of 96, made strong magnets' net moments 14% too large on average, and gave moments to 13 of 22 that have no magnetic order. Its competing phases and elements may have used any of our builds. Put on one zero, their energies agreed within 0.13 meV per atom in nine of ten, but about one magnetic run in fifty ended in another state."}, "notes": ["The moments are spins alone, and a site's is that within a sphere whose radius is about 0.4 of its atom's shortest bond.", "Moments that are too large can reverse the polarisation's sign, as they do in iron.", "In our tests r²SCAN made most magnetic metals' net moments too large, a few by over half. A weak moment can be several times too large, and even a large one may not be real."], "caution": "Some of these results are doubtful; see the notes after them.", "values": {"magnetic_order": "ferromagnetic", "kind_of_order_is_decided_in_this_method": false, "net_moment_μB_per_formula_unit": 5.54, "magnetisation_T": 1.0, "site_moments_μB": {"Nb": -0.33, "Mn": 1.94, "B": -0.13}, "spin_polarisation_at_fermi_level_percent": -16, "list_of_orders": [{"order": "parallel spins", "energy_meV_per_magnetic_atom": 0}, {"order": "spins opposed in none of the Mn–Mn pairs at 2.46 Å and half at 3.08 Å", "energy_meV_per_magnetic_atom": 13.7}, {"order": "spins opposed in none of the Mn–Mn pairs at 2.46 Å and all at 3.08 Å", "energy_meV_per_magnetic_atom": 28}, {"order": "spins opposed in 1/3 of the Mn–Mn pairs at 2.46 Å and none at 3.08 Å", "energy_meV_per_magnetic_atom": 96}]}, "structure": {"cell": {"a": 4.918, "c": 3.078}, "sites": [["Nb", "1a", 0, 0, 0], ["Mn", "3g", 0.5, 0, 0.5], ["B", "2c", "1/3", "2/3", 0]], "relaxed_in": "r²SCAN", "starting_structure": "a guess, made by putting other elements into a known structure and scaling its cell"}, "ground_state": {"method": "r²SCAN", "program": "dft", "energy_above_hull_meV_per_atom": 217}, "notes_on_the_results": {"notes": ["By their coarse meshes of k-points, the list's energies can be several meV off.", "The polarisation is averaged over about 0.1 eV, and is negative since it favours the minority spin.", "The magnetic order is undecided, since the lowest states are too close to rank with confidence. One of them has opposed spins and no net moment, and the values are for another. The opposed moments on Nb are too small to count in the order's name, and over 0.5 μB they would make it ferrimagnetic.", "This is the lowest state found from 15 collinear starts. The list's distances and energies, per Mn, are from rougher runs with fewer k-points, on the structure relaxed from parallel spins. With the two compared states relaxed and with the full k-points, the best other state lies 2.3 meV per Mn higher. The best other state turns over less often than the simplest orders do, as with two layers up and two down, or unevenly, as with one spin in four. Against parallel spins, the lowest of the simplest lies at +25 meV per Mn with the full k-points. The list leaves out further states, from +110 up.", "The best other state, which lay at +13.7 meV per Mn in the rougher runs, has relaxed into a structure that differs from the ground state's by a strain of up to 2.8%. A start with parallel spins that is relaxed from there reaches no clearly lower form."]}}